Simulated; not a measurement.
{"formula": "Mg31ZnO32", "space_group": "Pm-3m", "property": "effective masses", "method": {"name": "r²SCAN without spin–orbit coupling or phonons, as the bare bands' conductivity masses, averaged over each edge's carriers at 300 K", "program": "The DFT code and BoltzTraP2 26.3.1", "known_error": "We have no test on bands as narrow as its holes', whose masses depend strongly on the functional, and whose real carriers often hop as small polarons, while in our tests the electrons' masses of 12 semiconductors were 8% off HSE06's."}, "notes": ["The distance to the next band is the least at one k-point, among the states within 0.1 eV of the edge.", "The calculated cell is nearly 32 copies of a smaller one. That folds the bands, so the next band can be the same one, brought from another wavevector.", "The remaining notes are on the crystal's structure and ground state.", "The gap in r²SCAN is typically 20 to 30% too narrow, by our tests."], "values": {"electron_mass_mₑ": 0.38, "electron_density_of_states_mass_mₑ": 0.38, "effective_density_of_conduction_states_at_300_K_per_cm3": 5.8e+18, "distance_to_the_next_conduction_band_eV": 2.23, "hole_mass_mₑ": 3.9, "hole_density_of_states_mass_mₑ": 7.0, "effective_density_of_valence_states_at_300_K_per_cm3": 4.6e+20, "distance_to_the_next_valence_band_eV": 0.0}, "structure": {"cell": {"a": 8.413}, "sites": [["Mg", "1a", 0, 0, 0], ["Mg", "3c", 0, 0.5, 0.5], ["Mg", "3d", 0.5, 0, 0], ["Mg", "12i", 0, 0.2501, 0.2501], ["Mg", "12j", 0.5, 0.2501, 0.2501], ["Zn", "1b", 0.5, 0.5, 0.5], ["O", "6e", 0.2499, 0, 0], ["O", "6f", 0.2472, 0.5, 0.5], ["O", "8g", 0.2502, 0.2502, 0.2502], ["O", "12h", 0.2498, 0.5, 0]], "relaxed_in": "r²SCAN", "starting_structure": "a guess, made by putting other elements into another crystal's structure, and relaxing or resizing it with learned potentials"}, "ground_state": {"method": "r²SCAN", "program": "dft", "energy_above_hull_meV_per_atom": 3, "magnetic_order": "none"}, "run_times": {"this_property": ["r²SCAN single point with band energies, 5 runs (64 atoms, 3×3×3 k-mesh): from 15 s (bands at 10 k-points) to 2.2 min (bands at 320 k-points) on 16 vCPUs (AMD EPYC), summing to 5.7 min.", "r²SCAN single point with band energies (64 atoms, 3×3×3 k-mesh, bands at 1 k-point): 22 s on 4 vCPUs (AMD EPYC).", "BoltzTraP2, band interpolation and Boltzmann transport (64 atoms, 14 bands, 118 irreducible k-points): 4 s on 4 vCPUs (AMD EPYC).", "Together these used 93 vCPU-minutes."]}}